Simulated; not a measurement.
{"formula": "ThPoS", "space_group": "Pnma", "property": "band gap", "method": {"name": "HSE06, without phonons or spin–orbit coupling, but for the values that name the coupling", "program": "dft", "known_error": "We have no test against measurement on compounds of Po or At, and in our tests on 56 of Tl, Pb or Bi, HSE06 without spin–orbit coupling missed the measured gap by 0.5 eV on average, and was usually too wide."}, "notes": ["The change that spin–orbit coupling makes to the gap is from HSE06 made self-consistent with it.", "The gap with the coupling is the one to compare with measurement.", "In our tests on 16 gaps under 4 eV, HSE06 with the coupling was 0.2 eV narrower than measured on average, and it can be 1 eV narrower in an ionic crystal.", "The remaining notes are on the crystal's structure and ground state.", "Nearly all the compounds of Po from which the hull is built are copies of like elements' compounds, so a missing competing phase is likelier than usual."], "caution": "Some of these results are doubtful; see the notes after them.", "values": {"band_gap_eV": 0.63, "gap_type": "direct", "valence_top_at": "Γ", "conduction_bottom_at": "Γ", "least_direct_gap_eV": 0.63, "band_gap_with_spin_orbit_eV": 0.12, "gap_type_with_spin_orbit": "indirect", "least_direct_gap_with_spin_orbit_eV": 0.2}, "structure": {"cell": {"a": 7.971, "b": 4.53, "c": 9.123}, "sites": [["Th", "4c", 0.2056, 0.25, 0.1194], ["Po", "4c", 0.4743, 0.25, 0.8372], ["S", "4c", 0.3532, 0.25, 0.4312]], "relaxed_in": "r²SCAN+rVV10", "starting_structure": "a guess, made by putting other elements into another crystal's structure, with its cell estimated from like compounds, by learned potentials and a fit to DFT's volumes"}, "ground_state": {"method": "r²SCAN+rVV10", "program": "dft", "energy_above_hull_meV_per_atom": 0, "band_gap_eV": 0.4, "band_gap_with_spin_orbit_eV": 0.0, "magnetic_order": "none"}, "notes_on_the_results": {"notes": ["In so narrow a gap the coupling may have inverted the bands, which this calculation doesn't check.", "The remaining notes are on the crystal's structure and ground state.", "Spin–orbit coupling takes the ground state's density of states at the Fermi level from 0.00 to 0.02 per eV per atom."]}, "run_times": {"this_property": ["HSE06 single point with band energies, 3 runs (12 atoms, bands at 2 k-points): from 33 s (18 k-points) to 62 s (45 k-points) on 16 vCPUs (Intel Xeon), summing to 2.6 min.", "HSE06+SOC single point with band energies, 4 runs (12 atoms, 45 k-points): from 12 min (bands at 1 k-point) to 54 min (bands at 12 k-points) on 32 vCPUs (Intel Xeon), summing to 2.4 h.", "Together these used 79 vCPU-hours."]}}